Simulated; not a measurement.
{"material": "R-3m KHoS₂(10-14) on P-3m1 SrMg₂As₂(0001)", "family": "junctions of semiconductors and insulators", "design": {"substrate": "SrMg2As2", "film": "KHoS2", "fit": 1}, "method": "One abrupt interface between two stoichiometric slabs in vacuum, at 0 K, with the film strained to the substrate. Indices are on the axes of each space group's standard setting. Each crystal was relaxed beforehand in r²SCAN+rVV10 in VASP. The learned potential PET-MAD ranked its faces and endings, and with D3 chose the arrangement, and but for magnetic metals and some other magnets set the film's thinning and inner displacements and each slab's far face, which DFT holds as they are. r²SCAN+rVV10 in our DFT code (PAW, 480 eV, dipole correction) relaxed up to 6 Å on each side of the interface, and the same atoms of each slab alone, for up to three pairs of endings. The values are those of the pair with the highest work of separation less the cost of its two cuts, which is the potential's less what the bare slabs gain in DFT. Band edges are those of the unstrained bulk crystals in HSE06, plus any spin–orbit shift from r²SCAN in VASP, lined up by the atoms' potentials in each slab's middle, and followed to the interface along any field there.", "check_against_measurements": {"summary": "The valence offsets were compared with published measurements on 103 pairs, whatever face was measured, and the conduction offsets on 40, many of them derived from measured gaps. They were 0.91 and 0.93 eV off (root mean square). Half of the valence offsets were within 0.38 eV, but 19 missed by over 1 eV, and the worst by 3.9 eV. Sorted afterwards, those with a face that is said to be made neutral by a partly filled plane, or with a warning of a field, did no better than predicting no change, and those with a gap of over 6 eV were about 1.2 eV off. The work and the dipole are unchecked. About a fifth of the library was added after this comparison: most of its magnets, ordered alloys and semimetals, every crystal of over 24 atoms, and those with Pr, Nd or a noble gas.", "properties": {"valence offset": {"bar": "missed, with a mean error in a change of 0.92 eV, against a bar of 0.35 and 1.76 for predicting no change", "least_change_taken_as_resolved": "0.95 eV"}, "conduction offset": {"bar": "missed, with a mean error in a change of 0.70 eV, against a bar of 0.35 and 1.42 for predicting no change", "least_change_taken_as_resolved": "0.95 eV"}}}, "known_limit": "Where our DFT code holds a lanthanide's 4f shell in the core, it uses pslibrary's PAW files with an added f projector. That projector was set by agreement with VASP, so a repeat in VASP isn't wholly independent.", "warnings": ["The 4f electrons of Ho are held in the core, as for a trivalent atom, by pslibrary's PAW files with an added f projector that was set by agreement with VASP.", "Nothing tests how far the two crystals would react in time, or whether this interface could be grown. Other faces, endings or oxygen contents can give very different values."], "substrate": {"formula": "SrMg2As2", "space_group": "P-3m1", "lattice_lengths_A": [4.402, 4.402, 7.389], "face": "(0001)", "cells_in_the_ending": 1, "outer_planes_before_relaxing": "Mg, As at 0.8 Å, Sr at 2.7 Å", "on_the_relaxed_bare_face": "each element's outermost atom lies at a depth of 0.0 Å for Mg, 0.6 Å for As and 2.6 Å for Sr", "hse06_gap_eV": 1.86, "r2scan_rvv10_gap_without_spin_orbit_coupling_eV": 1.7, "spin_orbit_coupling_included": true, "bare_ionisation_energy_eV": 4.18, "bare_electron_affinity_eV": 2.33}, "film": {"formula": "KHoS2", "space_group": "R-3m", "lattice_lengths_A": [4.0, 4.0, 21.816], "face": "(10-14)", "cells_in_the_ending": 1, "outer_planes_before_relaxing": "KHoS, S at 0.4 Å, KHoS at 3.0 Å", "on_the_relaxed_bare_face": "each element's outermost atom lies at a depth of 0.0 Å for K, 0.0 Å for S and 0.4 Å for Ho", "note": "The lattice lengths are the unstrained crystal's, and the bare levels the strained film's.", "hse06_gap_eV": 3.18, "r2scan_rvv10_gap_without_spin_orbit_coupling_eV": 2.65, "spin_orbit_coupling_included": true, "bare_ionisation_energy_eV": 5.35, "bare_electron_affinity_eV": 2.17}, "fit": "2 cells of KHoS₂(10-14) on 4 of SrMg₂As₂(0001), with [1-210] along [1-100], in 67.1 Å² and 116 atoms; the film is strained by +2.2% and −4.7% in the plane and +0.4% along its normal", "values": {"valence_offset_eV": -1.58, "conduction_offset_eV": -0.25, "work_of_separation_J_per_m2": 0.79, "shortest_distance_across_A": 2.51, "interface_dipole_eV": -0.41, "alignment": "staggered (type II), with the lower conduction edge in KHoS₂ and the higher valence edge in SrMg₂As₂"}, "standard_errors": {}, "definitions": {"valence_offset_eV": "The film's valence edge less the substrate's.", "conduction_offset_eV": "The film's conduction edge less the substrate's.", "work_of_separation_J_per_m2": "The energy to part the interface into two relaxed slabs, with the film still strained.", "shortest_distance_across_A": "The shortest distance between an atom of the substrate and one of the film.", "interface_dipole_eV": "How far joining raises the film's levels against the substrate's, from where a common vacuum level puts them."}, "search": ["the learned potential PET-MAD, with D3's dispersion, relaxed 32 placings, and has a work of separation of 0.86 J/m² for this one", "SrMg₂As₂ ends, before relaxing and in one cell of its face, in Mg, As at 0.8 Å, Sr at 2.7 Å", "KHoS₂ ends, before relaxing and in one cell of its face, in KHoS, S at 0.4 Å, KHoS at 3.0 Å", "the potential has no spin, and was given Y in place of Ho"], "other_endings": [], "bonding": "shortest distance across 2.51 Å (S–Mg, the film's atom first); contacts within 1.17 times their covalent radii and 0.7 Å of both atoms' shortest: S–Mg 6.0 per nm² at 2.51–2.83 Å, Ho–As 3.0 per nm² at 3.14–3.18 Å, K–Mg 3.0 per nm² at 3.36–3.53 Å, K–As 3.0 per nm² at 3.40–3.46 Å", "structure": {"cell_A": [[0.0, 7.624, 0.0], [-8.804, 0.0, 0.0], [0.0, 0.0, 53.76]], "symbols": "Mg As Sr As Mg Mg As Sr As Mg Mg As Sr As Mg Mg As Sr As Mg Mg As Sr As Mg Mg As Sr As Mg Mg As Sr As Mg Mg As Sr As Mg Mg As Sr As Mg Mg As Sr As Mg Mg As Sr As Mg Mg As Sr As Mg S K Ho S S K Ho S S K Ho S S K Ho S S K Ho S S K Ho S S K Ho S S K Ho S S K Ho S S K Ho S S K Ho S S K Ho S S K Ho S S K Ho S", "substrate_atoms": 60, "positions_from_the_learned_potential_A": [[-2.21, 1.27, 6.7], [-4.4, 2.54, 7.29], [-4.4, 0.0, 9.3], [-2.2, 1.27, 11.22], [-4.4, 2.54, 12.02], [-2.2, 1.27, 13.92], [-4.4, 2.54, 14.73], [-4.4, 0.0, 16.67], [-2.2, 1.27, 18.6], [-4.4, 2.54, 19.41], [-2.2, 1.27, 21.31], [-4.39, 2.54, 22.11], [-4.43, 0.0, 24.05], [-2.47, 1.26, 26.08], [-4.74, 2.58, 26.75], [-4.41, 5.09, 6.7], [-6.61, 6.36, 7.29], [-6.6, 3.82, 9.3], [-4.4, 5.08, 11.22], [-6.6, 6.35, 12.02], [-4.4, 5.08, 13.92], [-6.6, 6.35, 14.73], [-6.6, 3.81, 16.67], [-4.4, 5.08, 18.6], [-6.6, 6.35, 19.41], [-4.4, 5.08, 21.31], [-6.6, 6.35, 22.11], [-6.59, 3.8, 24.04], [-4.15, 5.07, 26.16], [-6.29, 6.45, 26.76], [-6.61, 1.27, 6.7], [-0.0, 2.54, 7.29], [-8.8, 0.0, 9.3], [-6.6, 1.27, 11.22], [-0.0, 2.54, 12.02], [-6.6, 1.27, 13.92], [-0.0, 2.54, 14.73], [0.0, 0.0, 16.67], [-6.6, 1.27, 18.6], [-0.0, 2.54, 19.41], [-6.6, 1.27, 21.31], [-0.0, 2.54, 22.11], [-0.01, 0.0, 24.03], [-6.83, 1.3, 26.0], [-0.35, 2.65, 26.78], [-0.0, 5.09, 6.7], [-2.2, 6.36, 7.29], [-2.2, 3.82, 9.3], [-0.0, 5.08, 11.22], [-2.2, 6.35, 12.02], [-0.0, 5.08, 13.92], [-2.2, 6.35, 14.73], [-2.2, 3.81, 16.67], [-0.0, 5.08, 18.6], [-2.2, 6.35, 19.41], [-0.0, 5.08, 21.31], [-2.21, 6.35, 22.11], [-2.19, 3.82, 24.06], [-8.58, 5.1, 25.93], [-1.84, 6.41, 26.71], [-7.93, 6.63, 47.06], [-1.64, 0.92, 47.05], [-6.13, 0.91, 46.67], [-4.17, 6.63, 46.72], [-6.01, 0.92, 44.02], [-8.51, 6.63, 43.95], [-4.04, 6.63, 43.96], [-2.14, 0.91, 43.78], [-4.07, 6.65, 41.17], [-6.54, 0.91, 40.98], [-2.13, 0.9, 40.98], [-0.2, 6.6, 40.8], [-2.17, 0.93, 38.24], [-4.64, 6.62, 38.05], [-0.23, 6.62, 38.05], [-7.11, 0.88, 37.86], [-0.27, 6.65, 35.3], [-2.74, 0.91, 35.11], [-7.14, 0.9, 35.11], [-5.21, 6.6, 34.92], [-7.16, 0.91, 32.34], [-0.82, 6.6, 32.21], [-5.24, 6.62, 32.15], [-3.28, 0.89, 31.98], [-5.25, 6.66, 29.34], [-7.68, 4.68, 29.27], [-3.12, 0.91, 29.22], [-1.39, 6.56, 29.18], [-7.93, 2.82, 47.06], [-1.64, 4.73, 47.05], [-6.13, 4.73, 46.67], [-4.17, 2.82, 46.72], [-6.01, 4.73, 44.02], [-8.51, 2.82, 43.95], [-4.04, 2.82, 43.96], [-2.14, 4.73, 43.78], [-4.07, 2.84, 41.17], [-6.54, 4.72, 40.98], [-2.13, 4.72, 40.98], [-0.2, 2.79, 40.8], [-2.17, 4.74, 38.24], [-4.64, 2.81, 38.05], [-0.23, 2.81, 38.05], [-7.11, 4.69, 37.86], [-0.27, 2.84, 35.3], [-2.74, 4.72, 35.11], [-7.14, 4.72, 35.11], [-5.21, 2.79, 34.92], [-7.14, 4.7, 32.33], [-0.83, 2.83, 32.22], [-5.21, 2.79, 32.18], [-3.32, 4.72, 31.97], [-5.13, 2.74, 29.33], [-7.66, 0.88, 29.29], [-3.33, 4.72, 29.21], [-1.27, 2.86, 29.18]], "relaxed_positions_A": [[-2.21, 1.27, 6.7], [-4.4, 2.54, 7.29], [-4.4, 0.0, 9.3], [-2.2, 1.27, 11.22], [-4.4, 2.54, 12.02], [-2.2, 1.27, 13.92], [-4.4, 2.54, 14.73], [-4.4, 0.0, 16.67], [-2.2, 1.27, 18.6], [-4.4, 2.54, 19.41], [-2.2, 1.27, 21.31], [-4.4, 2.54, 22.13], [-4.43, 0.0, 24.05], [-2.48, 1.27, 26.12], [-4.74, 2.58, 26.77], [-4.41, 5.09, 6.7], [-6.61, 6.36, 7.29], [-6.6, 3.82, 9.3], [-4.4, 5.08, 11.22], [-6.6, 6.35, 12.02], [-4.4, 5.08, 13.92], [-6.6, 6.35, 14.73], [-6.6, 3.81, 16.67], [-4.4, 5.08, 18.6], [-6.6, 6.35, 19.41], [-4.4, 5.08, 21.31], [-6.6, 6.35, 22.12], [-6.6, 3.8, 24.04], [-4.15, 5.07, 26.2], [-6.31, 6.45, 26.77], [-6.61, 1.27, 6.7], [-0.0, 2.54, 7.29], [-8.8, 0.0, 9.3], [-6.6, 1.27, 11.22], [0.0, 2.54, 12.02], [-6.6, 1.27, 13.92], [0.0, 2.54, 14.73], [0.0, 0.0, 16.67], [-6.6, 1.27, 18.6], [0.0, 2.54, 19.41], [-6.6, 1.27, 21.31], [-0.0, 2.54, 22.12], [-0.0, 0.0, 24.03], [-6.84, 1.3, 26.03], [-0.35, 2.65, 26.8], [-0.0, 5.09, 6.7], [-2.2, 6.36, 7.29], [-2.2, 3.82, 9.3], [0.0, 5.08, 11.22], [-2.2, 6.35, 12.02], [0.0, 5.08, 13.92], [-2.2, 6.35, 14.73], [-2.2, 3.81, 16.67], [0.0, 5.08, 18.6], [-2.2, 6.35, 19.41], [0.0, 5.08, 21.31], [-2.21, 6.35, 22.13], [-2.19, 3.82, 24.06], [-8.57, 5.11, 25.96], [-1.85, 6.42, 26.73], [-7.91, 6.64, 47.04], [-1.62, 0.92, 47.04], [-6.11, 0.92, 46.65], [-4.15, 6.64, 46.7], [-5.99, 0.92, 44.0], [-8.48, 6.64, 43.93], [-4.02, 6.64, 43.94], [-2.12, 0.92, 43.76], [-4.04, 6.65, 41.15], [-6.51, 0.91, 40.96], [-2.11, 0.91, 40.96], [-0.18, 6.6, 40.78], [-2.15, 0.94, 38.22], [-4.62, 6.63, 38.03], [-0.21, 6.63, 38.03], [-7.09, 0.89, 37.84], [-0.25, 6.65, 35.28], [-2.72, 0.91, 35.09], [-7.12, 0.91, 35.09], [-5.19, 6.6, 34.9], [-7.13, 0.91, 32.36], [-0.82, 6.6, 32.2], [-5.22, 6.62, 32.14], [-3.29, 0.9, 31.99], [-5.23, 6.67, 29.38], [-7.67, 4.67, 29.27], [-3.11, 0.92, 29.22], [-1.41, 6.56, 29.19], [-7.91, 2.83, 47.04], [-1.62, 4.73, 47.04], [-6.11, 4.73, 46.65], [-4.15, 2.83, 46.7], [-5.99, 4.73, 44.0], [-8.48, 2.83, 43.93], [-4.02, 2.82, 43.94], [-2.12, 4.73, 43.76], [-4.04, 2.84, 41.15], [-6.51, 4.72, 40.96], [-2.11, 4.72, 40.96], [-0.18, 2.79, 40.78], [-2.15, 4.75, 38.22], [-4.62, 2.82, 38.03], [-0.21, 2.82, 38.03], [-7.09, 4.7, 37.84], [-0.25, 2.84, 35.28], [-2.72, 4.72, 35.09], [-7.12, 4.72, 35.09], [-5.19, 2.79, 34.9], [-7.12, 4.7, 32.35], [-0.82, 2.83, 32.22], [-5.19, 2.8, 32.16], [-3.33, 4.72, 31.97], [-5.13, 2.74, 29.36], [-7.67, 0.88, 29.3], [-3.34, 4.73, 29.21], [-1.29, 2.87, 29.2]], "largest_force_eV_per_A": 0.072}, "run_times": ["structure search with the learned potential PET-MAD and D3 (116 atoms): 162 s on 16 vCPUs (AMD EPYC).", "r²SCAN+rVV10 potentials and edges of a bulk crystal in our DFT code, 2 runs (4 to 5 atoms): 5 to 6 s each on 16 vCPUs (AMD EPYC).", "HSE06 band edges of a bulk crystal in our DFT code (5 atoms): 12 s on 16 vCPUs (AMD EPYC).", "HSE06 band edges of a bulk crystal in our DFT code (4 atoms): 18 s on 16 vCPUs (AMD EPYC).", "r²SCAN+rVV10 relaxation of a slab in our DFT code, 3 runs (56 to 116 atoms): 48 to 254 s each on 16 vCPUs (Intel Xeon).", "r²SCAN+rVV10 single point of a slab in our DFT code, 3 runs (56 to 116 atoms): 88 to 338 s each on 16 vCPUs (Intel Xeon)."]}